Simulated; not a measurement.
{"formula": "Ba3LaRhO6", "space_group": "R-3c", "property": "orbital make-up of the electronic states", "method": {"name": "r²SCAN, with Löwdin's projections of the states", "program": "our DFT code", "known_error": "In our tests on 61 crystals, our DFT code and VASP agreed within 0.05 eV on a centre and 1 point on a share nine times in ten, but another choice of orbitals often changes a share by 10 to 60% of itself, and typically moves a centre by 0.1 eV, or by 0.3 for an early metal's d and 0.7 for a metal's p."}, "notes": ["Our DFT code projects the states on free atoms' orbitals, made orthogonal by Löwdin's method, and our own script averages over energy, so counts and shares are approximate.", "A shell's centre is the mean energy of the middle 80% of its filled states, over all its element's atoms, and its marks are the means around their 10% and 90% points. Its count includes its share of the bonds, so a formally empty shell has one too.", "What a shell has below the lowest energy that is counted, as in the 2s bands of N, O and F, is left out, so its count can be short.", "Energies are from the valence-band top, and states are counted down to −12 eV, or −17 for Ba 5p. A shell may have gaps between its marks, so its centre is a mean and needn't be a level. Weight in a distant band can pull a mark far out, and the centre too.", "The shares of the highest filled and the lowest empty state are means over any states that are degenerate with them. Those within 0.3 eV can differ, since a flatter band nearby can outweigh that state.", "The rest of the states lies in shells that aren't named, such as most elements' outer s, or in no orbital, as between the atoms. Most metals' empty p shells aren't projected on, so their neighbours' counts and shares take in part of that weight.", "The empty d shell of Ba is projected on for the shares, and not for the counts.", "The d shells of Ba and La are wide enough to take in part of the neighbours' states, so their weight in the filled states can be too high.", "The f shell of La is empty in the free atom, so its count is mixed in from other states, and its weight in the filled states depends much on the projection.", "These states are calculated without spin–orbit coupling, which would split Ba 5p.", "The remaining notes are on the crystal's structure and ground state.", "In our tests on compounds of Rh, Ir, Pd, Pt or Au with oxygen or a halogen, the gap in r²SCAN was typically 30 to 50% narrower than HSE06's, which may itself be too wide."], "structure": {"cell": {"a": 10.356, "c": 11.926}, "sites": [["Ba", "18e", 0.3692, 0, 0.25], ["La", "6a", 0, 0, 0.25], ["Rh", "6b", 0, 0, 0], ["O", "36f", 0.0203, 0.1736, 0.3934]], "relaxed_in": "r²SCAN", "starting_structure": "a guess, made by putting other elements into another crystal's structure, and relaxing or resizing it with learned potentials"}, "values": {"filled_shells": {"Ba 5p": {"electrons_per_atom": 5.8, "centre_eV": -11.79, "lower_mark_eV": -12.2, "upper_mark_eV": -10.8}, "La 5d": {"electrons_per_atom": 1.3, "centre_eV": -3.11, "lower_mark_eV": -4.8, "upper_mark_eV": -1.5}, "La 4f": {"electrons_per_atom": 0.3, "centre_eV": -2.24, "lower_mark_eV": -3.9, "upper_mark_eV": -0.7}, "Rh 4d": {"electrons_per_atom": 7.3, "centre_eV": -2.25, "lower_mark_eV": -4.4, "upper_mark_eV": -0.2}, "O 2p": {"electrons_per_atom": 5.1, "centre_eV": -2.64, "lower_mark_eV": -4.3, "upper_mark_eV": -1.2}}, "shares_within_0.3_eV_of_the_valence_band_top_percent": {"Rh 4d": 56, "O 2p": 37, "Ba 5d": 3, "La 5d": 1, "the rest": 3}, "shares_within_0.3_eV_of_the_conduction_band_bottom_percent": {"Rh 4d": 48, "O 2p": 27, "Ba 5d": 13, "La 5d": 4, "La 4f": 1, "the rest": 8}, "shares_of_the_highest_filled_state_percent": {"Rh 4d": 55, "O 2p": 41, "Ba 5d": 1, "the rest": 3}, "shares_of_the_lowest_empty_state_percent": {"Rh 4d": 36, "Ba 5d": 27, "O 2p": 18, "La 5d": 10, "La 4f": 1, "the rest": 8}}, "ground_state": {"method": "r²SCAN", "program": "our DFT code", "energy_above_hull_meV_per_atom": 0, "magnetic_order": "none"}, "notes_on_the_results": {"notes": ["The highest energy at which Ba 5p holds most of the states is −11.33 eV, and the next band begins 6.50 eV above that."]}, "run_times": {"this_property": ["Our DFT code, r²SCAN single point with density of states, 2 runs (22 atoms, 4×4×4 k-mesh, 8×8×8 k-mesh for the density of states): 26 to 28 s each on 16 vCPUs (AMD EPYC).", "Of these, the runs added for the analysis of the shells (methods run: r²SCAN) used 7.5 vCPU-minutes.", "Of these, the runs added for the analysis of the band edges (methods run: r²SCAN) used 6.9 vCPU-minutes.", "A calculation may also rest on runs that weren't added for it."]}}